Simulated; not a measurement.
{"formula": "Mn4As6S3", "space_group": "R3m", "property": "orbital make-up of the electronic states", "method": {"name": "r²SCAN, with Löwdin's projections of the states", "program": "our DFT code", "known_error": "In our tests on 61 crystals, our DFT code and VASP agreed within 0.05 eV on a centre and 1 point on a share nine times in ten, but another choice of orbitals often changes a share by 10 to 60% of itself, and typically moves a centre by 0.1 eV, or by 0.3 for an early metal's d and 0.7 for a metal's p."}, "notes": ["Our DFT code projects the states on free atoms' orbitals, made orthogonal by Löwdin's method, and our own script averages over energy, so counts and shares are approximate.", "A shell's centre is the mean energy of the middle 80% of its filled states, over all its element's atoms, and its marks are the means around their 10% and 90% points. Its count includes its share of the bonds, so a formally empty shell has one too.", "Energies are from the Fermi level, and states are counted down to −12 eV, or −17 for As 4s, As 4p and S 3p. A shell may have gaps between its marks, so its centre is a mean and needn't be a level. Weight in a distant band can pull a mark far out, and the centre too.", "Densities of states are of both spins, and are converged to about 5%, except beside narrow peaks and in dips. Those at the Fermi level are averaged over about 0.1 eV, so beside a steep edge they take in its tail.", "The rest of the states lies in shells that aren't named, such as most elements' outer s, or in no orbital, as between the atoms. Most metals' empty p shells aren't projected on, so their neighbours' counts and shares take in part of that weight.", "The remaining notes are on the crystal's structure and ground state.", "r²SCAN can give a metal moments that are too large, or that the real one lacks, and can choose the wrong order."], "values": {"filled_shells": {"Mn 3d": {"electrons_per_atom": 5.5, "centre_eV": -3.13, "lower_mark_eV": -4.9, "upper_mark_eV": -1.4}, "As 4s": {"electrons_per_atom": 1.8, "centre_eV": -10.87, "lower_mark_eV": -13.5, "upper_mark_eV": -5.3}, "As 4p": {"electrons_per_atom": 3.4, "centre_eV": -3.25, "lower_mark_eV": null, "upper_mark_eV": -0.9}, "S 3p": {"electrons_per_atom": 4.6, "centre_eV": -3.62, "lower_mark_eV": -5.3, "upper_mark_eV": -1.3}}, "states_at_the_fermi_level_per_eV_per_atom": 0.29, "mean_states_per_eV_per_atom_in_ranges_from_the_fermi_level": {"−1.5 to 0 eV": 0.46, "−0.3 to 0 eV": 0.31, "0 to 0.3 eV": 0.33, "0 to 1.5 eV": 0.46}, "shares_at_the_fermi_level_percent": {"Mn 3d": 35, "As 4p": 32, "S 3p": 22, "As 4s": 7, "the rest": 4}, "states_at_the_fermi_level_per_eV_per_atom_of_its_element": {"Mn 3d": 0.33, "As 4s": 0.047, "As 4p": 0.2, "S 3p": 0.27}}, "structure": {"cell": {"a": 7.129, "c": 17.41}, "sites": [["Mn", "3a", 0, 0, 0], ["Mn", "9b", 0.1503, 0.8497, 0.8652], ["As", "3a", 0, 0, 0.2677], ["As", "3a", 0, 0, 0.4055], ["As", "3a", 0, 0, 0.7731], ["As", "9b", 0.1356, 0.8644, 0.1106], ["S", "9b", 0.1694, 0.8306, 0.6022]], "relaxed_in": "r²SCAN", "starting_structure": "a guess, made by putting other elements into another crystal's structure, and relaxing or resizing it with learned potentials"}, "ground_state": {"method": "r²SCAN", "program": "our DFT code", "energy_above_hull_meV_per_atom": 208, "magnetic_order": "antiferromagnetic"}, "notes_on_the_results": {"notes": ["Part of As 4p lies far down, among the s bands, which pull its lower mark down to −7.5 eV, so that isn't given as a value.", "Within 1.5 eV of the Fermi level the density of states, per eV and atom and averaged over about 0.1 eV, is highest (0.95) at the upper end of that range. Within 1.5 eV of the Fermi level it is lowest (0.27) at +0.75 eV."]}, "run_times": {"this_property": ["Our DFT code, r²SCAN single point with density of states (26 atoms, 6×6×6 k-mesh, 11×11×11 k-mesh for the density of states, spin-polarised): 5.5 min on 16 vCPUs (AMD EPYC)."]}}